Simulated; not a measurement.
{"formula": "BaZr4(AsO4)6", "space_group": "R-3", "property": "Bader charges", "method": {"name": "r²SCAN, with Bader's analysis of the density", "program": "our DFT code", "known_error": "In our tests on over 100 crystals, our DFT code's and VASP's mean charges of an element differed by 0.01 e in the median, and by about 0.3 e at most, in perchlorates, where our DFT code's match a calculation with all the electrons."}, "notes": ["A Bader charge is not an oxidation state: in a salt it's usually smaller, and in an alloy it also counts how the atoms share the space.", "Our own script averages the atoms' charges, and gives any maximum of the density on a bond between two like atoms of a non-metal or metalloid to those atoms.", "The remaining notes are on the crystal's structure and ground state.", "The gap in r²SCAN is typically 20 to 30% too narrow, by our tests."], "structure": {"cell": {"a": 8.923, "c": 24.765}, "sites": [["Ba", "3a", 0, 0, 0], ["Zr", "6c", 0, 0, 0.1481], ["Zr", "6c", 0, 0, 0.3527], ["As", "18f", 0.0036, 0.2845, 0.7484], ["O", "18f", 0.0151, 0.1854, 0.0906], ["O", "18f", 0.0167, 0.8193, 0.1934], ["O", "18f", 0.0736, 0.2184, 0.3978], ["O", "18f", 0.0856, 0.2192, 0.6984]], "relaxed_in": "r²SCAN", "starting_structure": "a guess, made by putting other elements into another crystal's structure, and relaxing or resizing it with learned potentials"}, "values": {"mean_charges_e": {"Ba": 1.71, "Zr": 2.79, "As": 2.92, "O": -1.27}, "mean_basin_volumes_Å3": {"Ba": 26.7, "Zr": 10.1, "As": 7.7, "O": 17.4}}, "ground_state": {"method": "r²SCAN", "program": "our DFT code", "energy_above_hull_meV_per_atom": 0, "magnetic_order": "none"}, "notes_on_the_results": {"notes": ["The basins leave out 7% of the cell, where the density is under 0.001 electrons per bohr³."]}, "run_times": {"this_property": ["Our DFT code, r²SCAN single point with Bader charges (35 atoms, 81 k-points): 20 s on 16 vCPUs (AMD EPYC)."]}}